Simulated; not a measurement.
{"series": "Adsorption of the compounds MCl4 on β-Si₃N₄(0001) with 6.0 Si–H and 6.0 NH per nm²", "what_changes": "the central atom M", "about": "These values are gathered from the members' own records, and the series may have further members that aren't given here. A pair of members is compared in the methods that have both. The methods disagree on it if two put it in opposite orders, each by more than any stated margin, and it's otherwise too close to tell if one is within that margin. Signs are counted likewise. A percentage is null where the mean size is within the margin. Agreement between methods doesn't show that they're right.", "quantities": [{"quantity": "adsorption energy, in eV", "methods_and_checks": ["Plane-wave PAW DFT, with one adsorbate in a periodic slab's cell. A learned potential proposed the poses, r²SCAN+rVV10 relaxed the best, and the other functionals took its lowest structure, which they relaxed again on metals and left as it was elsewhere, so another form may be lower in them. Each value is for the lowest structure found in which the adsorbate stays whole, counted from the clean slab and the free adsorbate, and is negative for binding. A member that reacted in every start, or in effect in its lowest structure, is missing. Reactions weren't searched for and no barrier was calculated, so a member with no remark on a lower product may be only metastable too. Members can also differ in their cell, as each one's coverage shows, and unlike surfaces in their slab's thickness and in how fully they're ended."], "members": [{"member": "SiCl4", "note": "0.7 per nm²; no bond to the surface; its class is unchecked against measurements", "r²SCAN+rVV10": -0.38, "rev-vdW-DF2": -0.35, "RPBE-D3": -0.43, "HSE06-D3": -0.53, "ωB97M-V": -0.45}, {"member": "ZrCl4", "note": "0.7 per nm²; Zr bonded to the surface's H at 2.30 Å, hydrogen-bonded; its class is unchecked against measurements", "r²SCAN+rVV10": -0.67, "rev-vdW-DF2": -0.58, "RPBE-D3": -0.69, "HSE06-D3": -0.9, "ωB97M-V": -0.75}, {"member": "HfCl4", "note": "0.7 per nm²; Hf bonded to the surface's H at 2.27 Å, hydrogen-bonded; its class is unchecked against measurements", "r²SCAN+rVV10": -0.66, "rev-vdW-DF2": -0.57, "RPBE-D3": -0.67, "HSE06-D3": -0.89, "ωB97M-V": -0.74}], "agreement": {"margin": 0.05, "all methods": {"on_each_member's_sign": {"agree": 3, "disagree": 0}, "on_each_pair's_order": {"agree": 2, "disagree": 0, "too_close_to_tell": 1}}, "rev-vdW-DF2 against r²SCAN+rVV10": {"on_each_member's_sign": {"agree": 3, "disagree": 0}, "on_each_pair's_order": {"agree": 2, "disagree": 0, "too_close_to_tell": 1}, "mean_difference": 0.07, "mean_absolute_difference_as_percent_of_the_mean_size": 12.3, "mean_absolute_difference_in_changes_between_members_as_percent_of_their_mean_size": 20.7}, "RPBE-D3 against r²SCAN+rVV10": {"on_each_member's_sign": {"agree": 3, "disagree": 0}, "on_each_pair's_order": {"agree": 2, "disagree": 0, "too_close_to_tell": 1}, "mean_difference": -0.0267, "mean_absolute_difference_as_percent_of_the_mean_size": 4.7, "mean_absolute_difference_in_changes_between_members_as_percent_of_their_mean_size": 13.8}, "HSE06-D3 against r²SCAN+rVV10": {"on_each_member's_sign": {"agree": 3, "disagree": 0}, "on_each_pair's_order": {"agree": 2, "disagree": 0, "too_close_to_tell": 1}, "mean_difference": -0.203, "mean_absolute_difference_as_percent_of_the_mean_size": 35.7, "mean_absolute_difference_in_changes_between_members_as_percent_of_their_mean_size": 27.6}, "ωB97M-V against r²SCAN+rVV10": {"on_each_member's_sign": {"agree": 3, "disagree": 0}, "on_each_pair's_order": {"agree": 2, "disagree": 0, "too_close_to_tell": 1}, "mean_difference": -0.0767, "mean_absolute_difference_as_percent_of_the_mean_size": 13.5, "mean_absolute_difference_in_changes_between_members_as_percent_of_their_mean_size": 3.4}}}]}